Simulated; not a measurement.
{"formula": "Ba3As2O6", "space_group": "P-1", "property": "dielectric response", "method": {"name": "r²SCAN perturbation theory, at 0 K", "program": "dft", "known_error": "In our tests against measurements, in r²SCAN, electronic permittivities of main-group and closed-shell compounds were typically 4% too high (65 crystals), and static ones under 20 were 4% off (85, mostly measured at room temperature)."}, "notes": ["The indices and the reflectance, at normal incidence, hold well below the gap and above the vibrations, and the polarisability is by Clausius and Mossotti's relation. A single permittivity is a mean over directions, and the single index and the reflectance follow from the mean electronic permittivity. The principal indices are listed lowest first, and the birefringence is their spread.", "Tensors have x along a and y in the plane of a and b, and a Born tensor is that of the atom at its site's listed position, with a row for each direction of the field. An element's sites are numbered in the structure's order.", "The listed frequencies are harmonic, at Γ and transverse, with each degenerate set given once. Stability away from Γ wasn't calculated.", "The remaining notes are on the crystal's structure and ground state.", "The gap in r²SCAN is typically 20 to 30% too narrow, by our tests."], "values": {"static_permittivity": 14.2, "electronic_permittivity": 3.55, "ionic_permittivity": 10.6, "refractive_index": 1.88, "principal_refractive_indices": [1.869, 1.888, 1.897], "birefringence": 0.029, "reflectance_below_the_gap": 0.094, "electronic_polarisability_Å3_per_formula_unit": 22.8, "static_permittivity_tensor": [[17.8, -1.1, 0.4], [-1.1, 12.8, -0.6], [0.4, -0.6, 12.0]], "electronic_permittivity_tensor": [[3.59, 0.01, 0], [0.01, 3.57, 0], [0, 0, 3.49]], "born_charges_e": [{"site": "Ba1", "mean": 3.0, "tensor": [[2.85, -0.1, 0.13], [0.28, 3.07, -0.01], [0.01, -0.01, 3.08]]}, {"site": "Ba2", "mean": 2.6, "tensor": [[2.43, 0.1, -0.11], [0.05, 2.74, -0.15], [-0.01, -0.15, 2.63]]}, {"site": "Ba3", "mean": 2.75, "tensor": [[2.87, -0.04, 0.1], [0.01, 2.69, 0.2], [0.04, 0.17, 2.7]]}, {"site": "Ba4", "mean": 2.91, "tensor": [[3.01, -0.06, -0.07], [-0.08, 3.07, -0.06], [-0.06, -0.03, 2.67]]}, {"site": "Ba5", "mean": 2.68, "tensor": [[2.62, -0.07, 0], [-0.12, 2.72, 0.29], [-0.01, 0.23, 2.68]]}, {"site": "As1", "mean": 2.13, "tensor": [[2.52, 0, -0.04], [0, 1.82, -0.3], [0, -0.35, 2.05]]}, {"site": "As2", "mean": 2.24, "tensor": [[2.4, 0.07, 0.1], [0.09, 2.6, -0.03], [0.01, -0.03, 1.73]]}, {"site": "As3", "mean": 2.07, "tensor": [[2.35, 0.12, 0.05], [0.12, 1.93, -0.49], [0.06, -0.38, 1.93]]}, {"site": "O1", "mean": -2.14, "tensor": [[-2.56, -0.37, 0.71], [-0.37, -1.91, 0.5], [0.25, 0.19, -1.96]]}, {"site": "O2", "mean": -2.14, "tensor": [[-1.6, -0.04, 0.02], [-0.05, -1.69, 0.67], [0, 0.17, -3.13]]}, {"site": "O3", "mean": -2.12, "tensor": [[-2.85, 0.98, 0.15], [0.47, -1.88, -0.07], [-0.13, 0.03, -1.62]]}, {"site": "O4", "mean": -2.07, "tensor": [[-2.51, 0.84, 0.18], [0.51, -2.12, -0.12], [-0.19, 0.11, -1.59]]}, {"site": "O5", "mean": -2.06, "tensor": [[-2.55, -0.83, -0.13], [-0.5, -2.05, -0.08], [0.23, 0.15, -1.58]]}, {"site": "O6", "mean": -1.94, "tensor": [[-1.58, 0.07, -0.3], [0.13, -1.71, 0.58], [-0.22, 0.11, -2.53]]}, {"site": "O7", "mean": -2.08, "tensor": [[-1.28, -0.11, -0.24], [-0.15, -2.98, -1.18], [-0.14, -0.58, -1.98]]}, {"site": "O8", "mean": -2.2, "tensor": [[-2.59, 0.51, -0.55], [0.56, -2.08, 0.37], [-0.12, 0.08, -1.92]]}, {"site": "O9", "mean": -2.14, "tensor": [[-2.12, -1.1, 0.06], [-0.8, -2.67, -0.12], [0.27, 0.26, -1.62]]}], "infrared_active_frequencies_cm-1": [41, 53, 60, 62, 70, 75, 80, 84, 86, 92, 96, 104, 109, 118, 124, 128, 132, 134, 144, 151, 159, 162, 162, 167, 176, 188, 197, 207, 214, 233, 330, 334, 348, 362, 366, 392, 409, 421, 443, 593, 602, 606, 629, 641, 653, 719, 735, 743], "permittivity_that_each_adds": [0.05, 1.19, 0.13, 0.14, 0.5, 0.47, 0.71, 0.56, 0.5, 0.07, 0.29, 0.14, 0.08, 0.67, 0.69, 0.43, 0.02, 0.15, 0.65, 0.7, 0.08, 0.14, 0.1, 0.18, 0.05, 0.02, 0.24, 0.0, 0.08, 0.14, 0.08, 0.05, 0.05, 0.09, 0.03, 0.28, 0.01, 0.03, 0.06, 0.13, 0.11, 0.09, 0.14, 0.15, 0.06, 0.05, 0.01, 0.0], "other_optical_frequencies_cm-1": [40, 48, 56, 66, 68, 77, 79, 84, 85, 86, 96, 100, 104, 108, 120, 121, 124, 131, 138, 147, 148, 156, 160, 166, 181, 182, 191, 206, 220, 228, 330, 335, 351, 357, 362, 399, 416, 430, 458, 604, 620, 624, 628, 637, 687, 727, 739, 750], "highest_polar_longitudinal_frequency_cm-1": 752}, "structure": {"cell": {"a": 5.894, "b": 9.458, "c": 12.13, "alpha": 104.24, "beta": 90.29, "gamma": 107.35}, "sites": [["Ba", "1a", 0, 0, 0], ["Ba", "2i", 0.1362, 0.2803, 0.7954], ["Ba", "2i", 0.2296, 0.3894, 0.2065], ["Ba", "2i", 0.3932, 0.7867, 0.4595], ["Ba", "2i", 0.4888, 0.9705, 0.8018], ["As", "2i", 0.0387, 0.0838, 0.3677], ["As", "2i", 0.2394, 0.5003, 0.5978], ["As", "2i", 0.3231, 0.6663, 0.9966], ["O", "2i", 0.0148, 0.5651, 0.3288], ["O", "2i", 0.0338, 0.0842, 0.2195], ["O", "2i", 0.0851, 0.7451, 1.0012], ["O", "2i", 0.2111, 0.9576, 0.3575], ["O", "2i", 0.2559, 0.0374, 0.6384], ["O", "2i", 0.373, 0.6777, 0.1415], ["O", "2i", 0.3673, 0.6942, 0.6757], ["O", "2i", 0.4212, 0.414, 0.6571], ["O", "2i", 0.4363, 0.1752, 0.0189]], "relaxed_in": "r²SCAN", "starting_structure": "a guess, made by putting other elements into another crystal's structure, and relaxing or resizing it with learned potentials"}, "ground_state": {"method": "r²SCAN", "program": "dft", "energy_above_hull_meV_per_atom": 0, "magnetic_order": "none"}, "notes_on_the_results": {"notes": ["Of the 10.6 that the ions add to the mean permittivity, 1.19 comes from the vibration at 53 cm⁻¹ (kinetic energy 69% Ba and 24% O). The polar vibrations' mean frequency, weighted by what each adds and taken over inverse squares, is 93 cm⁻¹.", "The lowest optical vibration's kinetic energy is 84% Ba, and the highest one's 89% O and 11% As.", "The structure's symmetry forbids piezoelectricity."]}, "run_times": {"this_property": ["r²SCAN DFPT Γ-point phonons, permittivity and Born charges with their ground state (33 atoms, 16 k-points, further k-points of its own for the field's response): 4.8 min on 16 vCPUs (Intel Xeon)."]}}